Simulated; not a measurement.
{"material": "Pnnm In₄Te₃(100) on P6₃/mmc BaAgP(0001)", "family": "junctions of semiconductors and insulators", "design": {"substrate": "BaAgP", "film": "In4Te3", "fit": 1}, "method": "One abrupt interface between two stoichiometric slabs in vacuum, at 0 K, with the film strained to the substrate. Indices are on the axes of each space group's standard setting. Each crystal was relaxed beforehand in r²SCAN+rVV10 in VASP. The learned potential PET-MAD ranked its faces and endings, and with D3 chose the arrangement, and but for magnetic metals and some other magnets set the film's thinning and inner displacements and each slab's far face, which DFT holds as they are. r²SCAN+rVV10 in our DFT code (PAW, 480 eV, dipole correction) relaxed up to 6 Å on each side of the interface, and the same atoms of each slab alone, for up to three pairs of endings. The values are those of the pair with the highest work of separation less the cost of its two cuts, which is the potential's less what the bare slabs gain in DFT. Band edges are those of the unstrained bulk crystals in HSE06, plus any spin–orbit shift from r²SCAN in VASP, lined up by the atoms' potentials in each slab's middle, and followed to the interface along any field there.", "check_against_measurements": {"summary": "The valence offsets were compared with published measurements on 103 pairs, whatever face was measured, and the conduction offsets on 40, many of them derived from measured gaps. They were 0.91 and 0.93 eV off (root mean square). Half of the valence offsets were within 0.38 eV, but 19 missed by over 1 eV, and the worst by 3.9 eV. Sorted afterwards, those with a face that is said to be made neutral by a partly filled plane, or with a warning of a field, did no better than predicting no change, and those with a gap of over 6 eV were about 1.2 eV off. The work and the dipole are unchecked. About a fifth of the library was added after this comparison: most of its magnets, ordered alloys and semimetals, every crystal of over 24 atoms, and those with Pr, Nd or a noble gas.", "properties": {"valence offset": {"bar": "missed, with a mean error in a change of 0.92 eV, against a bar of 0.35 and 1.76 for predicting no change", "least_change_taken_as_resolved": "0.95 eV"}, "conduction offset": {"bar": "missed, with a mean error in a change of 0.70 eV, against a bar of 0.35 and 1.42 for predicting no change", "least_change_taken_as_resolved": "0.95 eV"}}}, "warnings": ["Only those faces of In₄Te₃ that have small cells were tried, so it may have one of lower energy.", "Nothing tests how far the two crystals would react in time, or whether this interface could be grown. Other faces, endings or oxygen contents can give very different values."], "caution": "Some of these results are doubtful; see the notes after them.", "substrate": {"formula": "BaAgP", "space_group": "P6_3/mmc", "lattice_lengths_A": [4.484, 4.484, 8.865], "face": "(0001)", "cells_in_the_ending": 2, "outer_planes_before_relaxing": "Ba, Ag₂P₂ at 2.2 Å", "on_the_relaxed_bare_face": "each element's outermost atom lies at a depth of 0.0 Å for Ba, 1.6 Å for Ag and 1.7 Å for P", "hse06_gap_eV": 0.73, "r2scan_rvv10_gap_without_spin_orbit_coupling_eV": 0.39, "spin_orbit_coupling_included": true, "bare_ionisation_energy_eV": 1.52, "bare_electron_affinity_eV": 0.78}, "film": {"formula": "In4Te3", "space_group": "Pnnm", "lattice_lengths_A": [12.834, 15.778, 4.45], "face": "(100)", "cells_in_the_ending": 1, "outer_planes_before_relaxing": "In, In at 1.0 Å, In₂Te₃ at 1.5 Å", "on_the_relaxed_bare_face": "each element's outermost atom lies at a depth of 0.0 Å for In and 1.7 Å for Te", "note": "The lattice lengths are the unstrained crystal's, and the bare levels the strained film's.", "hse06_gap_eV": 0.47, "r2scan_rvv10_gap_without_spin_orbit_coupling_eV": 0.36, "spin_orbit_coupling_included": true, "bare_ionisation_energy_eV": 4.51, "bare_electron_affinity_eV": 4.05}, "fit": "1 cell of In₄Te₃(100) on 4 of BaAgP(0001), with [001] along [11-20], in 69.6 Å² and 116 atoms; the film is strained by +0.8% and −1.6% in the plane and +0.8% along its normal", "values": {"valence_offset_eV": -0.18, "conduction_offset_eV": -0.45, "work_of_separation_J_per_m2": 1.06, "shortest_distance_across_A": 2.89, "interface_dipole_eV": 2.82, "alignment": "staggered (type II), with the lower conduction edge in In₄Te₃ and the higher valence edge in BaAgP"}, "standard_errors": {"work_of_separation_J_per_m2": 0.06, "valence_offset_eV": 0.02, "conduction_offset_eV": 0.02, "interface_dipole_eV": 0.35, "shortest_distance_across_A": 0.14}, "definitions": {"valence_offset_eV": "The film's valence edge less the substrate's.", "conduction_offset_eV": "The film's conduction edge less the substrate's.", "work_of_separation_J_per_m2": "The energy to part the interface into two relaxed slabs, with the film still strained.", "shortest_distance_across_A": "The shortest distance between an atom of the substrate and one of the film.", "interface_dipole_eV": "How far joining raises the film's levels against the substrate's, from where a common vacuum level puts them.", "standard_errors": "Rough allowances for tied endings, a field in a slab, charge in r²SCAN's bands or a semimetal's gap on the k-mesh. They aren't statistical, and leave out the method's own error."}, "search": ["the learned potential PET-MAD, with D3's dispersion, relaxed 32 placings of 2 pairs of endings, and has a work of separation of 1.03 J/m² for this one", "BaAgP(0001) is made neutral by a partly filled outer plane, and ends, before relaxing and in 2 cells of its face, in Ba, Ag₂P₂ at 2.2 Å", "In₄Te₃ ends, before relaxing and in one cell of its face, in In, In at 1.0 Å, In₂Te₃ at 1.5 Å"], "other_endings": ["in the same DFT with In₄Te₃ ending in In₂Te₃, In at 0.7 Å, In at 1.7 Å, In at 2.3 Å, which ranks 0.11 J/m² behind: valence offset −0.15 eV, conduction offset −0.42 eV, dipole +3.52 eV and work of separation 0.93 J/m², with a bare ionisation energy of 5.19 eV for In₄Te₃ and In–P nearest across (its joined cell's furthest atom, of In, moved 2.19 Å; less sure, for charge in r²SCAN's own bands, states deep in a bare slab's gap, a rearranged joined cell and the start of a reaction or of mixing)", "another pair of endings ties with the first, in this ranking or in the potential's alone, so its values could have come first"], "bonding": "shortest distance across 2.89 Å (In–Ag, the film's atom first); contacts within 1.17 times their covalent radii and 0.7 Å of both atoms' shortest: In–Ag 4.3 per nm² at 2.89–3.03 Å, In–P 1.4 per nm² at 2.91 Å, Te–Ba 4.3 per nm² at 3.32–3.72 Å, In–Ba 5.7 per nm² at 3.45–3.66 Å", "structure": {"cell_A": [[4.484, 0.0, 0.0], [0.0, 15.532, 0.0], [0.0, 0.0, 61.44]], "symbols": "Ba Ag P Ag P Ba Ba Ag P Ag P Ba Ba Ag P Ag P Ba Ba Ag P Ag P Ba Ba Ag P Ag P Ba Ba Ag P Ag P Ba Ba Ag P Ag P Ba Ba Ag P Ag P Ba Ba Ag P Ag P Ba Ba Ag P Ag P Ba In In Te Te In Te In In Te In Te Te In In In In Te Te In Te In In Te In Te Te In In In In Te Te In Te In In Te In Te Te In In In In Te Te In Te In In Te In Te Te In In", "substrate_atoms": 60, "positions_from_the_learned_potential_A": [[4.48, 0.08, 6.55], [2.24, 1.42, 8.45], [2.24, 6.47, 8.25], [4.48, 5.01, 8.2], [4.48, 2.54, 8.6], [4.48, 15.49, 10.62], [2.24, 3.93, 10.59], [2.24, 6.47, 12.82], [2.24, 1.29, 12.82], [4.48, 2.59, 12.82], [0.0, 5.18, 12.82], [0.0, 0.0, 15.04], [2.24, 3.88, 15.04], [2.24, 1.29, 17.25], [2.24, 6.47, 17.25], [0.0, 5.18, 17.25], [4.48, 2.59, 17.25], [0.0, 0.0, 19.47], [2.24, 3.88, 19.47], [2.24, 6.47, 21.69], [2.24, 1.29, 21.69], [4.48, 2.59, 21.69], [0.0, 5.18, 21.69], [0.0, 0.05, 23.84], [2.24, 3.87, 23.95], [2.25, 1.11, 26.11], [2.24, 6.5, 26.17], [4.48, 5.17, 26.33], [0.0, 2.6, 26.03], [2.25, 3.38, 28.29], [4.48, 7.85, 6.55], [2.24, 9.19, 8.45], [2.24, 14.24, 8.25], [4.48, 12.78, 8.2], [4.48, 10.31, 8.6], [4.48, 7.72, 10.62], [2.24, 11.69, 10.59], [2.24, 14.24, 12.82], [2.24, 9.06, 12.82], [0.0, 10.35, 12.82], [0.0, 12.94, 12.82], [4.48, 7.77, 15.04], [2.24, 11.65, 15.04], [2.24, 9.06, 17.25], [2.24, 14.24, 17.25], [0.0, 12.94, 17.25], [0.0, 10.35, 17.25], [4.48, 7.77, 19.47], [2.24, 11.65, 19.47], [2.24, 14.24, 21.69], [2.24, 9.06, 21.69], [0.0, 10.35, 21.69], [0.0, 12.94, 21.69], [0.0, 7.79, 23.96], [2.24, 11.59, 23.9], [2.28, 9.12, 26.51], [2.25, 14.19, 25.69], [0.01, 13.09, 25.99], [0.03, 10.39, 26.29], [2.25, 12.26, 28.26], [0.03, 3.14, 54.89], [0.03, 14.92, 53.43], [2.27, 1.87, 53.09], [2.29, 11.89, 53.06], [0.02, 5.65, 53.11], [2.25, 7.71, 52.98], [0.05, 10.0, 52.52], [2.26, 2.73, 50.39], [0.03, 14.92, 50.31], [2.27, 13.14, 50.42], [0.02, 4.6, 50.25], [0.02, 9.43, 49.75], [2.27, 7.0, 49.82], [2.26, 11.02, 48.64], [2.28, 1.22, 48.0], [2.28, 5.11, 46.96], [0.03, 2.64, 46.58], [0.03, 7.64, 46.5], [2.27, 14.48, 46.41], [0.03, 12.7, 46.38], [2.28, 9.52, 46.27], [0.03, 1.75, 43.89], [2.27, 4.94, 43.79], [0.03, 6.72, 43.76], [2.27, 15.4, 43.67], [2.28, 10.41, 43.59], [0.04, 12.89, 43.21], [0.04, 8.98, 42.17], [0.03, 3.25, 41.52], [0.03, 14.89, 40.49], [2.27, 1.83, 40.12], [2.27, 12.36, 40.03], [0.03, 5.53, 39.95], [2.28, 7.3, 39.92], [0.03, 10.48, 39.8], [2.28, 2.72, 37.44], [0.04, 15.06, 37.32], [2.28, 13.28, 37.3], [0.03, 4.6, 37.21], [0.03, 9.59, 37.12], [2.27, 7.12, 36.75], [2.26, 11.02, 35.71], [2.28, 1.22, 35.07], [2.28, 4.95, 34.05], [0.03, 2.51, 33.58], [0.02, 7.59, 33.54], [2.26, 14.53, 33.39], [0.02, 12.7, 33.7], [2.26, 9.41, 33.47], [0.01, 1.71, 30.66], [2.26, 5.33, 30.96], [0.02, 7.15, 30.65], [2.25, 15.15, 30.6], [2.26, 9.89, 30.72], [0.02, 12.08, 30.88], [0.04, 7.8, 27.81]], "relaxed_positions_A": [[4.48, 0.08, 6.55], [2.24, 1.42, 8.45], [2.24, 6.47, 8.25], [4.48, 5.01, 8.2], [4.48, 2.54, 8.6], [4.48, 15.49, 10.62], [2.24, 3.93, 10.59], [2.24, 6.47, 12.82], [2.24, 1.29, 12.82], [4.48, 2.59, 12.82], [0.0, 5.18, 12.82], [0.0, 0.0, 15.04], [2.24, 3.88, 15.04], [2.24, 1.29, 17.25], [2.24, 6.47, 17.25], [0.0, 5.18, 17.25], [4.48, 2.59, 17.25], [0.0, 0.0, 19.47], [2.24, 3.88, 19.47], [2.24, 6.47, 21.69], [2.24, 1.29, 21.69], [4.48, 2.59, 21.69], [0.0, 5.18, 21.69], [0.0, 0.06, 23.85], [2.24, 3.86, 23.94], [2.25, 1.12, 26.09], [2.24, 6.5, 26.25], [4.48, 5.16, 26.38], [0.0, 2.61, 26.01], [2.24, 3.31, 28.32], [4.48, 7.85, 6.55], [2.24, 9.19, 8.45], [2.24, 14.24, 8.25], [4.48, 12.78, 8.2], [4.48, 10.31, 8.6], [4.48, 7.72, 10.62], [2.24, 11.69, 10.59], [2.24, 14.24, 12.82], [2.24, 9.06, 12.82], [0.0, 10.35, 12.82], [0.0, 12.94, 12.82], [4.48, 7.77, 15.04], [2.24, 11.65, 15.04], [2.24, 9.06, 17.25], [2.24, 14.24, 17.25], [0.0, 12.94, 17.25], [0.0, 10.35, 17.25], [4.48, 7.77, 19.47], [2.24, 11.65, 19.47], [2.24, 14.24, 21.69], [2.24, 9.06, 21.69], [0.0, 10.35, 21.69], [0.0, 12.94, 21.69], [0.0, 7.77, 23.94], [2.25, 11.61, 23.9], [2.26, 9.12, 26.5], [2.25, 14.19, 25.71], [0.01, 13.15, 26.03], [0.02, 10.35, 26.34], [2.25, 12.26, 28.27], [0.02, 3.15, 54.9], [0.01, 14.94, 53.44], [2.25, 1.88, 53.1], [2.27, 11.91, 53.06], [0.0, 5.67, 53.12], [2.23, 7.73, 52.98], [0.03, 10.02, 52.52], [2.24, 2.75, 50.4], [0.02, 14.94, 50.32], [2.26, 13.16, 50.43], [0.01, 4.62, 50.26], [0.01, 9.44, 49.76], [2.25, 7.02, 49.83], [2.25, 11.04, 48.65], [2.26, 1.24, 48.01], [2.26, 5.13, 46.97], [0.02, 2.66, 46.59], [0.02, 7.66, 46.5], [2.26, 14.5, 46.42], [0.02, 12.72, 46.39], [2.26, 9.54, 46.28], [0.02, 1.77, 43.9], [2.26, 4.96, 43.8], [0.02, 6.74, 43.77], [2.26, 15.42, 43.68], [2.26, 10.43, 43.59], [0.02, 12.91, 43.22], [0.03, 9.0, 42.18], [0.01, 3.27, 41.53], [0.01, 14.91, 40.49], [2.26, 1.85, 40.13], [2.26, 12.38, 40.04], [0.02, 5.54, 39.95], [2.26, 7.32, 39.93], [0.01, 10.5, 39.81], [2.26, 2.74, 37.44], [0.02, 15.08, 37.33], [2.26, 13.3, 37.31], [0.02, 4.62, 37.22], [0.01, 9.61, 37.13], [2.26, 7.14, 36.76], [2.25, 11.04, 35.72], [2.26, 1.24, 35.07], [2.26, 4.91, 34.07], [0.02, 2.53, 33.55], [0.02, 7.57, 33.48], [2.26, 14.53, 33.41], [0.02, 12.69, 33.7], [2.26, 9.37, 33.51], [0.01, 1.67, 30.69], [2.26, 5.36, 30.94], [0.02, 7.15, 30.6], [2.25, 15.14, 30.62], [2.26, 9.88, 30.75], [0.01, 12.05, 30.89], [0.02, 7.83, 27.79]], "largest_force_eV_per_A": 0.023}, "notes_on_the_results": {"warnings": ["Alone, the slab of BaAgP has states deep in its gap, as a face that isn't fully reconstructed does. Its bare levels, the dipole and the work may therefore be far from a real surface's, and so may the line-up where the crystals hardly bond.", "The joined cell has rearranged, moving an atom of In in In₄Te₃ by 1.9 Å, and another search could end elsewhere.", "The crystals have begun to react or mix, and the values include that. These atoms have lost at least half of their shortest bonds to their own crystal, and are bonded to the other: 1 In of In₄Te₃ (from Te to Ag)."]}, "run_times": ["structure search with the learned potential PET-MAD and D3 (116 atoms): 383 s on 16 vCPUs (AMD EPYC).", "r²SCAN+rVV10 potentials and edges of a bulk crystal in our DFT code, 2 runs (6 to 28 atoms): 8 to 22 s each on 16 vCPUs (AMD EPYC, Intel Xeon).", "HSE06 band edges of a bulk crystal in our DFT code (6 atoms): 8 s on 16 vCPUs (AMD EPYC).", "HSE06 band edges of a bulk crystal in our DFT code (28 atoms): 15 s on 60 vCPUs (AMD EPYC).", "r²SCAN+rVV10 relaxation of a slab in our DFT code, 4 runs (56 to 116 atoms): 64 to 1,024 s each on 16 vCPUs (AMD EPYC, Intel Xeon).", "r²SCAN+rVV10 single point of a slab in our DFT code, 3 runs (60 to 116 atoms): 323 to 2,203 s each on 16 vCPUs (Intel Xeon).", "r²SCAN+rVV10 relaxation of a slab in our DFT code (60 atoms): 310 s on 16 vCPUs (AMD EPYC).", "r²SCAN+rVV10 single point of a slab in our DFT code, 2 runs (56 atoms): 89 to 93 s each on 16 vCPUs (Intel Xeon)."]}